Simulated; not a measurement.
{"series": "Reactions of RuH3F2 in the gas: exchange at Ru–F", "what_changes": "the other molecule", "about": "These values are gathered from the members' own records, and the series may have further members that aren't given here. A pair of members is compared in the methods that have both. The methods disagree on it if two put it in opposite orders, each by more than any stated margin, and it's otherwise too close to tell if one is within that margin. Signs are counted likewise. A percentage is null where the mean size is within the margin. Agreement between methods doesn't show that they're right.", "quantities": [{"quantity": "the reaction's enthalpy at 298 K, in kJ/mol", "methods_and_checks": ["Single points in def2-TZVPD in PySCF, on ωB97X-D3(BJ) structures (or in a few cases ωB97X-V's) that the learned potential OrbMol-v2 proposed, with harmonic thermal terms. Each is one reaction of free molecules in the gas, which was listed by rule, and the pair may react faster in another way. Against measurements on small molecules, ωB97M-V missed three of our five marks. Its reaction enthalpies are off by 7 kJ/mol on average (8%) in 27 cases with no transition metal, which passed, and by 20 (24%) in 14 with one, which missed. Its 16 rates of abstraction are off threefold on average, which passed. Its 12 other rates are off twentyfold, and their changes between like cases by 106%, which missed. The worst are its only two of transition metals: Ti(NMe2)4 with NH3 is ten million times too slow, for no known reason, and Fe(CO)4 with H2, which changes spin, 20,000 times too fast. Its 20 activation energies are off by 7 kJ/mol (42%), which missed. In that order CCSD(T), which lacks that Ti case, is off by 6%, 16%, elevenfold, eightfold and 21%. Four more cases have no calculated rate. Nearly all the rates are of silanes and germanes, and none is of Mo, W, Ru, Rh or Ir, nor of an exchange between centres, a silylation, an addition to an oxo or a transfer of O."], "members": [{"member": "RuH3F2 + H2 → RuH4F + HF", "ωB97M-V": -13.3, "PW6B95-D3(BJ)": -9.1, "PBE0-D3(BJ)": -22.2, "r²SCAN-D4": -4.1}, {"member": "RuH3F2 + SiH4 → RuH4F + SiH3F", "ωB97M-V": -126.0, "PW6B95-D3(BJ)": -122.0, "PBE0-D3(BJ)": -125.9, "r²SCAN-D4": -121.9}], "agreement": {"margin": 4.0, "all methods": {"on_each_member's_sign": {"agree": 2, "disagree": 0}, "on_each_pair's_order": {"agree": 1, "disagree": 0}}, "PW6B95-D3(BJ) against ωB97M-V": {"on_each_member's_sign": {"agree": 2, "disagree": 0}, "on_each_pair's_order": {"agree": 1, "disagree": 0}, "mean_difference": 4.1, "mean_absolute_difference_as_percent_of_the_mean_size": 5.9, "mean_absolute_difference_in_changes_between_members_as_percent_of_their_mean_size": 0.2}, "PBE0-D3(BJ) against ωB97M-V": {"on_each_member's_sign": {"agree": 2, "disagree": 0}, "on_each_pair's_order": {"agree": 1, "disagree": 0}, "mean_difference": -4.4, "mean_absolute_difference_as_percent_of_the_mean_size": 6.5, "mean_absolute_difference_in_changes_between_members_as_percent_of_their_mean_size": 8.0}, "r²SCAN-D4 against ωB97M-V": {"on_each_member's_sign": {"agree": 2, "disagree": 0}, "on_each_pair's_order": {"agree": 1, "disagree": 0}, "mean_difference": 6.65, "mean_absolute_difference_as_percent_of_the_mean_size": 9.5, "mean_absolute_difference_in_changes_between_members_as_percent_of_their_mean_size": 4.5}}}]}